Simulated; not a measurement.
{"series": "Adsorption of the carboxylic acids, RCOOH, on bare Cu₂O(111)", "what_changes": "the group R", "about": "These values are gathered from the members' own records, and the series may have further members that aren't given here. A pair of members is compared in the methods that have both. The methods disagree on it if two put it in opposite orders, each by more than any stated margin, and it's otherwise too close to tell if one is within that margin. Signs are counted likewise. A percentage is null where the mean size is within the margin. Agreement between methods doesn't show that they're right.", "quantities": [{"quantity": "adsorption energy, in eV", "methods_and_checks": ["Plane-wave PAW DFT, with one adsorbate in a periodic slab's cell. A learned potential proposed the poses, r²SCAN+rVV10 relaxed the best, and the other functionals took its lowest structure, which they relaxed again on metals and left as it was elsewhere, so another form may be lower in them. Each value is for the lowest structure found in which the adsorbate stays whole, counted from the clean slab and the free adsorbate, and is negative for binding. A member that reacted in every start, or in effect in its lowest structure, is missing. Reactions weren't searched for and no barrier was calculated, so a member with no remark on a lower product may be only metastable too. Members can also differ in their cell, as each one's coverage shows, and unlike surfaces in their slab's thickness and in how fully they're ended."], "members": [{"member": "HCOOH", "note": "0.8 per nm²; O bonded to the surface's Cu at 1.85 Å, hydrogen-bonded, with 1 O–H bond much stretched; counted from another form of the clean slab, 0.12 eV below its first in r²SCAN+rVV10; its own record has a doubt", "r²SCAN+rVV10": -1.56, "rev-vdW-DF2": -1.39, "RPBE-D3": -1.33, "HSE06-D3": -1.65, "ωB97M-V": -1.68}, {"member": "AcOH", "note": "0.8 per nm²; O bonded to the surface's Cu at 1.85 Å, hydrogen-bonded; counted from another form of the clean slab, 0.11 eV below its first in r²SCAN+rVV10", "r²SCAN+rVV10": -1.6, "rev-vdW-DF2": -1.43, "RPBE-D3": -1.35, "HSE06-D3": -1.68, "ωB97M-V": -1.71}, {"member": "EtCOOH", "note": "0.8 per nm²; O bonded to the surface's Cu at 1.85 Å, hydrogen-bonded; counted from another form of the clean slab, 0.12 eV below its first in r²SCAN+rVV10", "r²SCAN+rVV10": -1.65, "rev-vdW-DF2": -1.47, "RPBE-D3": -1.4, "HSE06-D3": -1.75, "ωB97M-V": -1.78}, {"member": "tBuCOOH", "note": "0.8 per nm²; O bonded to the surface's Cu at 1.84 Å, hydrogen-bonded; counted from another form of the clean slab, 0.11 eV below its first in r²SCAN+rVV10", "r²SCAN+rVV10": -1.76, "rev-vdW-DF2": -1.55, "RPBE-D3": -1.52, "HSE06-D3": -1.88, "ωB97M-V": -1.88}, {"member": "CF3COOH", "note": "0.8 per nm²; O bonded to the surface's Cu at 1.91 Å; counted from another form of the clean slab, 0.11 eV below its first in r²SCAN+rVV10; the search also met a lower product of a reaction, at -1.68 eV in r²SCAN+rVV10; its class is unchecked against measurements", "r²SCAN+rVV10": -0.91, "rev-vdW-DF2": -0.69, "RPBE-D3": -0.56, "HSE06-D3": -0.81, "ωB97M-V": -0.96}], "agreement": {"margin": 0.05, "all methods": {"on_each_member's_sign": {"agree": 5, "disagree": 0}, "on_each_pair's_order": {"agree": 8, "disagree": 0, "too_close_to_tell": 2}}, "rev-vdW-DF2 against r²SCAN+rVV10": {"on_each_member's_sign": {"agree": 5, "disagree": 0}, "on_each_pair's_order": {"agree": 8, "disagree": 0, "too_close_to_tell": 2}, "mean_difference": 0.19, "mean_absolute_difference_as_percent_of_the_mean_size": 12.7, "mean_absolute_difference_in_changes_between_members_as_percent_of_their_mean_size": 7.8}, "RPBE-D3 against r²SCAN+rVV10": {"on_each_member's_sign": {"agree": 5, "disagree": 0}, "on_each_pair's_order": {"agree": 8, "disagree": 0, "too_close_to_tell": 2}, "mean_difference": 0.264, "mean_absolute_difference_as_percent_of_the_mean_size": 17.6, "mean_absolute_difference_in_changes_between_members_as_percent_of_their_mean_size": 14.0}, "HSE06-D3 against r²SCAN+rVV10": {"on_each_member's_sign": {"agree": 5, "disagree": 0}, "on_each_pair's_order": {"agree": 8, "disagree": 0, "too_close_to_tell": 2}, "mean_difference": -0.058, "mean_absolute_difference_as_percent_of_the_mean_size": 6.6, "mean_absolute_difference_in_changes_between_members_as_percent_of_their_mean_size": 25.7}, "ωB97M-V against r²SCAN+rVV10": {"on_each_member's_sign": {"agree": 5, "disagree": 0}, "on_each_pair's_order": {"agree": 8, "disagree": 0, "too_close_to_tell": 2}, "mean_difference": -0.106, "mean_absolute_difference_as_percent_of_the_mean_size": 7.1, "mean_absolute_difference_in_changes_between_members_as_percent_of_their_mean_size": 9.5}}}]}